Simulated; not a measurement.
{"material": "Pnma ZrGe(010) on P-31m SrSb₂O₆(10-11)", "family": "metals on semiconductors and insulators", "design": {"substrate": "SrSb2O6", "film": "ZrGe", "fit": 1}, "method": "One abrupt interface between two stoichiometric slabs in vacuum, at 0 K, with the film strained to the substrate. Indices are on the axes of each space group's standard setting. Each crystal was relaxed beforehand in r²SCAN+rVV10 in VASP. The learned potential PET-MAD ranked its faces and endings, and with D3 chose the arrangement, and but for magnetic metals and some other magnets set the film's thinning and inner displacements and each slab's far face, which DFT holds as they are. r²SCAN+rVV10 in our DFT code (PAW, 480 eV, dipole correction) relaxed up to 6 Å on each side of the interface, and the same atoms of each slab alone, for up to three pairs of endings. The values are those of the pair with the highest work of separation less the cost of its two cuts, which is the potential's less what the bare slabs gain in DFT. Band edges are those of the unstrained bulk crystals in HSE06, plus any spin–orbit shift from r²SCAN in VASP, lined up by the atoms' potentials in each slab's middle, and followed to the interface along any field there.", "check_against_measurements": {"summary": "The barriers were compared with published measurements on 249 pairs, whatever face was measured and with a pair's two barriers related by its measured gap, and were 0.45 eV off for electrons and 0.53 for holes (root mean square), with the largest misses on wide gaps. Their differences between two substrates under one metal beat predicting none, though for electrons only narrowly without the gaps of over 5 eV, but those between two metals on one substrate didn't: they were 0.44 eV off against 0.38, though 70% of those measured at 0.2 eV or more had the right sign. The works were compared with those of 62 pairs, mostly from liquid drops on ceramics or glass and then raised by 28% (the median by which the solid metals' calculated surface energies exceed their liquids' measured surface tensions), and were 0.76 J/m² too high on average, most of all on nitrides, SiC and diamond, and their differences were worse than predicting none (1.04 against 0.54 J/m²). The dipole is unchecked. Where two metals' barriers were calculated to differ by 0.65 eV or more, the measured difference was typically a third of that, so a ranking of metals is the calculation's, and may not hold in real contacts. The 25 electron barriers that were calculated at 0.6 eV or less, with 1.5 eV or more for holes, were 0.5 eV too low on average. About a fifth of the library was added after this comparison: most of its magnets, ordered alloys and semimetals, every crystal of over 24 atoms, and those with Pr, Nd or a noble gas. Eleven electron barriers with those metals, seven of them Cr's, were then 0.77 eV off, or 0.43 without Cr on BN, which was 2.2 eV too low. Three more were stopped unfinished.", "properties": {"electron barrier": {"bar": "missed, with an error in a change of substrate of 0.63 eV, against a bar of 0.40 and 1.31 for predicting no change", "least_change_taken_as_resolved": "0.65 eV"}, "hole barrier": {"bar": "missed, with an error in a change of substrate of 0.80 eV, against a bar of 0.40 and 1.71 for predicting no change", "least_change_taken_as_resolved": "0.8 eV"}}, "failed": {"a barrier's change between two metals on one substrate": "an error of 0.44 eV, against a bar of 0.40 and 0.38 for predicting no change", "work of separation": "an error in a change of 1.04 J/m², against a bar of 0.45 and 0.54 for predicting no change"}}, "known_limit": "Against measurements of liquid metals on crystals with a gap, this method's works of separation did worse than predicting no change. They are those of ideal, clean faces, and can be many times the measured ones, above all on diamond, SiC and nitrides.", "warnings": ["Nothing tests how far the two crystals would react in time, or whether this interface could be grown. Other faces, endings or oxygen contents can give very different values."], "caution": "Some of these results are doubtful; see the notes after them.", "substrate": {"formula": "SrSb2O6", "space_group": "P-31m", "lattice_lengths_A": [5.286, 5.286, 5.347], "face": "(10-11)", "cells_in_the_ending": 1, "outer_planes_before_relaxing": "O₂, SbO at 0.7 Å, SrO at 1.3 Å, Sb at 1.7 Å", "on_the_relaxed_bare_face": "each element's outermost atom lies at a depth of 0.0 Å for O, 0.7 Å for Sb and 1.0 Å for Sr", "hse06_gap_eV": 4.86, "r2scan_rvv10_gap_without_spin_orbit_coupling_eV": 3.7, "spin_orbit_coupling_included": true, "bare_ionisation_energy_eV": 8.79, "bare_electron_affinity_eV": 3.93}, "film": {"formula": "ZrGe", "space_group": "Pnma", "lattice_lengths_A": [7.081, 3.903, 5.399], "face": "(010)", "cells_in_the_ending": 1, "outer_planes_before_relaxing": "Zr₂Ge₂, Zr₂Ge₂ at 2.0 Å", "on_the_relaxed_bare_face": "each element's outermost atom lies at a depth of 0.0 Å for Ge and 0.3 Å for Zr", "note": "The lattice lengths are the unstrained crystal's, and the bare levels the strained film's.", "bare_work_function_eV": 3.56}, "fit": "2 cells of ZrGe(010) on 2 of SrSb₂O₆(10-11), with [001] along [1-210], in 74.4 Å² and 156 atoms; the film is strained by −0.6% and −2.1% in the plane and +1.5% along its normal", "values": {"electron_barrier_eV": 0.35, "hole_barrier_eV": 4.51, "work_of_separation_J_per_m2": 2.46, "shortest_distance_across_A": 1.85, "interface_dipole_eV": -0.72}, "standard_errors": {"electron_barrier_eV": 0.2, "hole_barrier_eV": 0.2, "interface_dipole_eV": 0.2}, "definitions": {"electron_barrier_eV": "The substrate's conduction edge less the Fermi level.", "hole_barrier_eV": "The Fermi level less the substrate's valence edge.", "work_of_separation_J_per_m2": "The energy to part the interface into two relaxed slabs, with the film still strained.", "shortest_distance_across_A": "The shortest distance between an atom of the substrate and one of the film.", "interface_dipole_eV": "How far joining raises the film's levels against the substrate's, from where a common vacuum level puts them.", "standard_errors": "Rough allowances for tied endings, a field in a slab, charge in r²SCAN's bands or a semimetal's gap on the k-mesh. They aren't statistical, and leave out the method's own error."}, "search": ["the learned potential PET-MAD, with D3's dispersion, relaxed 48 placings of 2 pairs of endings, and has a work of separation of 2.64 J/m² for this one", "SrSb₂O₆ ends, before relaxing and in one cell of its face, in O₂, SbO at 0.7 Å, SrO at 1.3 Å, Sb at 1.7 Å", "ZrGe ends, before relaxing and in one cell of its face, in Zr₂Ge₂, Zr₂Ge₂ at 2.0 Å"], "other_endings": ["in the same DFT with ZrGe ending in ZrGe, Zr₂Ge₂ at 2.0 Å (the cut goes through a plane of Zr₂Ge₂, and leaves it partly filled, with ZrGe), which ranks 0.44 J/m² behind: electron barrier 0.09 eV, hole barrier 4.76 eV, dipole −0.31 eV and work of separation 2.20 J/m², with a bare work function of 3.71 eV for ZrGe and Zr–O nearest across (its joined cell's furthest atom, of Ge, moved 1.86 Å; less sure, for charge in r²SCAN's own bands, a rearranged joined cell and the start of a reaction or of mixing)"], "bonding": "shortest distance across 1.85 Å (Zr–O, the film's atom first); contacts within 1.17 times their covalent radii and 0.7 Å of both atoms' shortest: Zr–O 8.1 per nm² at 1.85–2.33 Å, Ge–Sb 1.3 per nm² at 2.95 Å", "structure": {"cell_A": [[5.286, 0.0, 0.0], [0.0, 14.079, 0.0], [0.0, 0.0, 46.08]], "symbols": "O O Sb O Sr O Sb O O O O Sb O Sr O Sb O O O O Sb O Sr O Sb O O O O Sb O Sr O Sb O O O O Sb O Sr O Sb O O O O Sb O Sr O Sb O O O O Sb O Sr O Sb O O O O Sb O Sr O Sb O O O O Sb O Sr O Sb O O O O Sb O Sr O Sb O O O O Sb O Sr O Sb O O O O Sb O Sr O Sb O O Zr Zr Ge Ge Zr Zr Ge Ge Zr Zr Ge Ge Zr Zr Ge Ge Zr Zr Ge Ge Zr Zr Ge Ge Zr Zr Ge Ge Zr Zr Ge Ge Zr Zr Ge Ge Zr Zr Ge Ge Zr Zr Ge Ge Zr Zr Ge Ge", "substrate_atoms": 108, "positions_from_the_learned_potential_A": [[3.73, 3.11, 7.13], [4.78, 0.35, 7.17], [5.24, 2.03, 7.83], [0.98, 3.77, 7.86], [0.15, 6.21, 8.19], [1.72, 1.43, 8.56], [2.66, 3.19, 8.78], [3.3, 5.04, 9.22], [4.27, 2.21, 9.52], [0.99, 6.16, 10.54], [1.96, 3.38, 10.65], [2.64, 5.19, 11.11], [3.63, 6.9, 11.43], [0.02, 2.18, 11.76], [4.29, 4.48, 12.0], [0.0, 6.19, 12.29], [3.29, 0.98, 12.72], [1.65, 5.22, 12.85], [1.0, 2.1, 14.04], [4.64, 6.34, 14.16], [2.64, 1.13, 14.6], [3.64, 2.84, 14.89], [2.64, 5.15, 15.18], [4.29, 0.42, 15.48], [0.0, 2.12, 15.76], [0.65, 3.96, 16.2], [1.65, 1.15, 16.33], [3.64, 5.08, 17.51], [4.64, 2.28, 17.64], [5.29, 4.11, 18.08], [1.0, 5.81, 18.37], [2.64, 1.09, 18.66], [1.65, 3.4, 18.95], [2.64, 5.1, 19.24], [3.29, 6.93, 19.68], [4.29, 4.13, 19.81], [3.64, 1.02, 20.99], [1.99, 5.25, 21.12], [5.29, 0.05, 21.56], [0.99, 1.75, 21.92], [0.01, 4.09, 22.09], [4.3, 6.41, 22.43], [2.65, 1.02, 22.72], [3.4, 2.82, 23.14], [4.3, 0.04, 23.31], [1.07, 3.96, 24.46], [2.12, 1.21, 24.66], [2.76, 3.1, 24.98], [3.71, 4.82, 25.03], [5.26, 0.15, 25.58], [4.44, 2.52, 26.12], [0.08, 4.39, 26.15], [2.07, 5.82, 27.21], [2.03, 3.01, 26.81], [1.09, 10.15, 7.13], [2.14, 7.38, 7.17], [2.6, 9.07, 7.83], [3.63, 10.81, 7.86], [2.79, 13.25, 8.19], [4.36, 8.47, 8.56], [0.02, 10.23, 8.78], [0.66, 12.08, 9.22], [1.63, 9.25, 9.52], [3.63, 13.19, 10.54], [4.6, 10.42, 10.65], [0.0, 12.23, 11.11], [0.99, 13.94, 11.43], [2.66, 9.22, 11.76], [1.65, 11.52, 12.0], [2.64, 13.23, 12.29], [0.65, 8.02, 12.72], [4.29, 12.25, 12.85], [3.64, 9.14, 14.04], [1.99, 13.38, 14.16], [5.29, 8.17, 14.6], [1.0, 9.87, 14.89], [-0.0, 12.19, 15.18], [1.65, 7.46, 15.48], [2.64, 9.16, 15.76], [3.29, 11.0, 16.2], [4.29, 8.19, 16.33], [1.0, 12.12, 17.51], [1.99, 9.31, 17.64], [2.64, 11.15, 18.08], [3.64, 12.85, 18.37], [-0.0, 8.12, 18.66], [4.29, 10.44, 18.95], [0.0, 12.14, 19.24], [0.65, 13.97, 19.68], [1.65, 11.17, 19.81], [1.0, 8.06, 20.99], [4.64, 12.29, 21.12], [2.64, 7.09, 21.56], [3.6, 8.82, 21.9], [2.61, 11.12, 22.11], [1.64, 13.41, 22.48], [5.28, 8.12, 22.7], [0.53, 9.98, 23.25], [1.62, 7.13, 23.28], [3.4, 10.99, 24.7], [4.68, 8.16, 24.62], [5.09, 10.04, 25.12], [0.66, 11.79, 25.51], [2.62, 7.23, 25.46], [1.44, 9.42, 26.04], [2.36, 11.13, 26.43], [3.47, 0.25, 27.43], [4.03, 9.61, 26.85], [1.18, 10.42, 38.67], [4.99, 6.9, 38.67], [3.83, 11.39, 38.95], [2.35, 7.87, 38.95], [2.45, 5.89, 36.88], [3.72, 9.4, 36.88], [5.19, 4.93, 36.85], [0.98, 8.45, 36.85], [1.07, 10.4, 34.9], [5.1, 6.88, 34.9], [3.6, 11.34, 34.91], [2.58, 7.82, 34.91], [2.45, 5.88, 32.94], [3.75, 9.43, 32.95], [5.19, 4.95, 32.95], [0.98, 8.45, 32.93], [1.15, 10.42, 30.97], [5.14, 6.85, 30.94], [3.69, 11.36, 30.88], [2.64, 7.86, 30.96], [2.35, 5.81, 29.04], [3.95, 9.43, 28.9], [4.95, 4.75, 29.0], [1.25, 8.46, 28.97], [1.18, 3.38, 38.67], [4.99, 13.94, 38.67], [3.83, 4.35, 38.95], [2.35, 0.83, 38.95], [2.45, 12.93, 36.88], [3.72, 2.37, 36.88], [5.19, 11.97, 36.85], [0.98, 1.41, 36.85], [1.07, 3.36, 34.9], [5.1, 13.92, 34.9], [3.6, 4.3, 34.91], [2.58, 0.78, 34.91], [2.5, 12.95, 32.9], [3.73, 2.34, 32.99], [5.25, 11.97, 32.96], [0.99, 1.41, 32.97], [1.0, 3.31, 31.0], [5.13, 13.91, 31.06], [3.58, 4.13, 30.96], [2.63, 0.88, 30.84], [2.64, 13.08, 28.82], [3.37, 2.13, 28.13], [5.25, 12.0, 28.95], [0.88, 1.34, 29.05]], "relaxed_positions_A": [[3.73, 3.11, 7.13], [4.78, 0.35, 7.17], [5.24, 2.03, 7.83], [0.98, 3.77, 7.86], [0.15, 6.21, 8.19], [1.72, 1.43, 8.56], [2.66, 3.19, 8.78], [3.3, 5.04, 9.22], [4.27, 2.21, 9.52], [0.99, 6.16, 10.54], [1.96, 3.38, 10.65], [2.64, 5.19, 11.11], [3.63, 6.9, 11.43], [0.02, 2.18, 11.76], [4.29, 4.48, 12.0], [0.0, 6.19, 12.29], [3.29, 0.98, 12.72], [1.65, 5.22, 12.85], [1.0, 2.1, 14.04], [4.64, 6.34, 14.16], [2.64, 1.13, 14.6], [3.64, 2.84, 14.89], [2.64, 5.15, 15.18], [4.29, 0.42, 15.48], [0.0, 2.12, 15.76], [0.65, 3.96, 16.2], [1.65, 1.15, 16.33], [3.64, 5.08, 17.51], [4.64, 2.28, 17.64], [5.29, 4.11, 18.08], [1.0, 5.81, 18.37], [2.64, 1.09, 18.66], [1.65, 3.4, 18.95], [2.64, 5.1, 19.24], [3.29, 6.93, 19.68], [4.29, 4.13, 19.81], [3.64, 1.02, 20.99], [1.99, 5.25, 21.12], [5.29, 0.05, 21.56], [1.0, 1.74, 21.87], [-0.01, 4.08, 22.17], [4.3, 6.41, 22.39], [2.65, 1.01, 22.73], [3.38, 2.8, 23.12], [4.3, 0.03, 23.29], [1.06, 3.92, 24.43], [2.11, 1.18, 24.62], [2.75, 3.1, 24.98], [3.73, 4.79, 24.96], [5.28, 0.15, 25.63], [4.4, 2.52, 26.1], [0.08, 4.38, 26.15], [2.21, 5.7, 27.19], [1.94, 2.93, 26.77], [1.09, 10.15, 7.13], [2.14, 7.38, 7.17], [2.6, 9.07, 7.83], [3.63, 10.81, 7.86], [2.79, 13.25, 8.19], [4.36, 8.47, 8.56], [0.02, 10.23, 8.78], [0.66, 12.08, 9.22], [1.63, 9.25, 9.52], [3.63, 13.19, 10.54], [4.6, 10.42, 10.65], [0.0, 12.23, 11.11], [0.99, 13.94, 11.43], [2.66, 9.22, 11.76], [1.65, 11.52, 12.0], [2.64, 13.23, 12.29], [0.65, 8.02, 12.72], [4.29, 12.25, 12.85], [3.64, 9.14, 14.04], [1.99, 13.38, 14.16], [5.29, 8.17, 14.6], [1.0, 9.87, 14.89], [0.0, 12.19, 15.18], [1.65, 7.46, 15.48], [2.64, 9.16, 15.76], [3.29, 11.0, 16.2], [4.29, 8.19, 16.33], [1.0, 12.12, 17.51], [1.99, 9.31, 17.64], [2.64, 11.15, 18.08], [3.64, 12.85, 18.37], [0.0, 8.12, 18.66], [4.29, 10.44, 18.95], [0.0, 12.14, 19.24], [0.65, 13.97, 19.68], [1.65, 11.17, 19.81], [1.0, 8.06, 20.99], [4.64, 12.29, 21.12], [2.64, 7.09, 21.56], [3.61, 8.81, 21.86], [2.61, 11.11, 22.18], [1.65, 13.4, 22.43], [5.27, 8.12, 22.7], [0.51, 9.97, 23.22], [1.63, 7.14, 23.27], [3.4, 10.99, 24.67], [4.65, 8.17, 24.58], [5.08, 10.04, 25.12], [0.66, 11.79, 25.45], [2.63, 7.2, 25.5], [1.45, 9.42, 25.99], [2.36, 11.13, 26.42], [3.46, 0.21, 27.39], [4.03, 9.59, 26.82], [1.19, 10.43, 38.68], [5.0, 6.91, 38.69], [3.83, 11.4, 38.96], [2.36, 7.88, 38.96], [2.46, 5.89, 36.9], [3.73, 9.41, 36.9], [5.2, 4.94, 36.86], [0.99, 8.45, 36.86], [1.08, 10.41, 34.91], [5.11, 6.88, 34.92], [3.61, 11.35, 34.93], [2.58, 7.83, 34.93], [2.46, 5.9, 32.95], [3.75, 9.43, 32.95], [5.19, 4.95, 32.96], [1.0, 8.47, 32.94], [1.16, 10.42, 30.95], [5.13, 6.87, 30.97], [3.7, 11.37, 30.91], [2.62, 7.86, 30.95], [2.34, 5.81, 29.03], [3.92, 9.45, 28.9], [4.98, 4.77, 29.05], [1.23, 8.43, 28.98], [1.19, 3.39, 38.68], [5.0, 13.95, 38.69], [3.83, 4.36, 38.96], [2.36, 0.84, 38.96], [2.46, 12.93, 36.9], [3.73, 2.37, 36.9], [5.2, 11.97, 36.86], [0.99, 1.41, 36.86], [1.08, 3.37, 34.91], [5.11, 13.92, 34.92], [3.61, 4.31, 34.93], [2.58, 0.79, 34.93], [2.5, 12.95, 32.9], [3.72, 2.35, 32.99], [5.26, 11.96, 32.95], [0.98, 1.4, 32.97], [1.03, 3.31, 31.05], [5.14, 13.89, 31.04], [3.59, 4.16, 30.95], [2.63, 0.89, 30.85], [2.63, 13.06, 28.86], [3.32, 2.06, 28.11], [5.29, 12.02, 28.94], [0.89, 1.39, 29.07]], "largest_force_eV_per_A": 0.061}, "notes_on_the_results": {"warnings": ["The Fermi level has reached r²SCAN's own conduction band, whose carriers hold it back, so the barriers are less sure. The edges are read just behind the relaxed atoms.", "The joined cell has rearranged, moving an atom of O in SrSb₂O₆ by 1.7 Å, and another search could end elsewhere.", "The crystals have begun to react or mix, and the values include that. These atoms have lost at least half of their shortest bonds to their own crystal, and are bonded to the other: 2 O of SrSb₂O₆ (from Sb to Zr)."]}, "run_times": ["structure search with the learned potential PET-MAD and D3 (156 atoms): 554 s on 16 vCPUs (AMD EPYC).", "r²SCAN+rVV10 potentials and edges of a bulk crystal in our DFT code (9 atoms): 5 s on 16 vCPUs (AMD EPYC).", "HSE06 band edges of a bulk crystal in our DFT code (9 atoms): 9 s on 16 vCPUs (AMD EPYC).", "r²SCAN+rVV10 relaxation of a slab in our DFT code, 5 runs (48 to 156 atoms): 57 to 1,966 s each on 16 vCPUs (AMD EPYC, Intel Xeon).", "r²SCAN+rVV10 single point of a slab in our DFT code, 5 runs (48 to 156 atoms): 22 to 674 s each on 16 vCPUs (AMD EPYC, Intel Xeon)."]}